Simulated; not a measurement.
{"formula": "AgGaAt4", "space_group": "I-4", "property": "band gap", "method": {"name": "HSE06, without phonons or spin–orbit coupling, but for the values that name the coupling", "program": "dft", "known_error": "We have no test against measurement on compounds of Po or At, and in our tests on 56 of Tl, Pb or Bi, HSE06 without spin–orbit coupling missed the measured gap by 0.5 eV on average, and was usually too wide."}, "notes": ["The change that spin–orbit coupling makes to the gap is from HSE06 made self-consistent with it.", "The gap with the coupling is the one to compare with measurement.", "In our tests on 16 gaps under 4 eV, HSE06 with the coupling was 0.2 eV narrower than measured on average, and it can be 1 eV narrower in an ionic crystal.", "The remaining notes are on the crystal's structure and ground state.", "Nearly all the compounds of At from which the hull is built are copies of like elements' compounds, so a missing competing phase is likelier than usual.", "Spin–orbit coupling, left out unless a result names it, is strong in At. In our r²SCAN tests it raised four astatides' formation energies by 0.2 eV per At atom, lowered KAtF₄'s by as much, and narrowed the astatides' gaps by up to 0.9 eV."], "values": {"band_gap_eV": 2.27, "gap_type": "direct", "valence_top_at": "Γ", "conduction_bottom_at": "Γ", "least_direct_gap_eV": 2.27, "band_gap_with_spin_orbit_eV": 1.32, "least_direct_gap_with_spin_orbit_eV": 1.32}, "structure": {"cell": {"a": 6.471, "c": 11.802}, "sites": [["Ag", "2a", 0, 0, 0], ["Ga", "2c", 0, 0.5, 0.25], ["At", "8g", 0.2204, 0.2349, 0.3748]], "relaxed_in": "r²SCAN+rVV10", "starting_structure": "a guess, made by putting other elements into another crystal's structure, with its cell estimated from like compounds, by learned potentials and a fit to DFT's volumes"}, "ground_state": {"method": "r²SCAN+rVV10", "program": "dft", "energy_above_hull_meV_per_atom": 0, "band_gap_eV": 1.78, "band_gap_with_spin_orbit_eV": 0.95, "magnetic_order": "none"}, "run_times": {"this_property": ["HSE06 single point with band energies (6 atoms, 4×4×4 k-mesh, bands at 2 k-points): 1.7 min on 16 vCPUs (Intel Xeon).", "HSE06 single point (6 atoms, 16 k-points): 14 s on 16 vCPUs (Intel Xeon).", "HSE06+SOC single point (6 atoms, 16 k-points): 2.6 min on 16 vCPUs (Intel Xeon).", "Together these used 73 vCPU-minutes."]}}